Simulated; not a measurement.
{"formula": "FrGdZnTe3", "space_group": "Cmcm", "property": "magnetic ground state among collinear orders", "method": {"name": "r²SCAN+rVV10", "program": "dft", "known_error": "On compounds whose moments are Gd's in our tests, it told rightly whether a magnet has a net moment or is an antiferromagnet in 74 of 88, and gave a net moment to 14 of the 68 antiferromagnets."}, "notes": ["The moments are spins alone, and a site's is that within a sphere whose radius is about 0.4 of its atom's shortest bond.", "The values with spin–orbit coupling rest on a further run, with no atom moved and the spins started along c. All the others leave it out.", "Nearly all the compounds of Fr from which the hull is built are copies of like elements' compounds, so a missing competing phase is likelier than usual.", "The gap in r²SCAN+rVV10 is typically 20 to 30% too narrow, by our tests.", "With spin–orbit coupling a gap in r²SCAN+rVV10 is usually too narrow, so it needn't be nearer the real one than the gap without."], "caution": "Some of these results are doubtful; see the notes after them.", "values": {"magnetic_order": "antiferromagnetic", "kind_of_order_is_decided_in_this_method": true, "net_moment_μB_per_formula_unit": 0.0, "site_moments_μB": {"Gd": [7.02, -7.02]}, "with_spin_orbit": {"sizes_of_spin_moments_μB": {"Gd": 6.99}}, "without_it_on_the_same_k_points": {"sizes_of_spin_moments_μB": {"Gd": 7.02}}, "list_of_orders": [{"order": "the ground state's order (spins opposed in all of the Gd–Gd pairs at 4.42 Å, all at 5.86 Å and half at 8.81 Å)", "energy_meV_per_magnetic_atom": -2.7}, {"order": "spins opposed in none of the Gd–Gd pairs at 4.42 Å, all at 5.86 Å and none at 8.81 Å", "energy_meV_per_magnetic_atom": -1.7}, {"order": "spins opposed in none of the Gd–Gd pairs at 4.42 Å, all at 5.86 Å and all at 8.81 Å", "energy_meV_per_magnetic_atom": -1.6}, {"order": "spins opposed in all of the Gd–Gd pairs at 4.42 Å, half at 5.86 Å and half at 8.81 Å", "energy_meV_per_magnetic_atom": -1.6}, {"order": "parallel spins", "energy_meV_per_magnetic_atom": 0}]}, "structure": {"cell": {"a": 4.414, "b": 17.065, "c": 11.725}, "sites": [["Fr", "4c", 0, 0.2572, 0.25], ["Gd", "4a", 0, 0, 0], ["Zn", "4c", 0, 0.5403, 0.25], ["Te", "4c", 0, 0.944, 0.25], ["Te", "8f", 0, 0.3785, 0.5586]], "relaxed_in": "r²SCAN+rVV10", "starting_structure": "a guess, made by putting other elements into another crystal's structure, with its cell estimated from like compounds, by learned potentials and a fit to DFT's volumes"}, "ground_state": {"method": "r²SCAN+rVV10", "program": "dft", "energy_above_hull_meV_per_atom": 0}, "notes_on_the_results": {"notes": ["By their coarse meshes of k-points, the list's energies can be several meV off.", "Spins are opposed in all of the Gd–Gd pairs at 4.41 Å and in all at 5.86 Å. The spins form alternating (112) layers, 3.5 Å apart. The pairs that Te bridges at over 140° are Gd–Te–Gd at 5.86 Å (144°), all opposed.", "This is the lowest state found from nine collinear starts. The list's distances and energies, per Gd, are from rougher runs with fewer k-points, on the structure relaxed from parallel spins. With the two compared states relaxed and with the full k-points, this state lies 2.0 meV per Gd below parallel spins. The list leaves out further states, from −0.8 up.", "The ground state's band edges weren't searched for again with spin–orbit coupling, so its gap with that may be too wide."]}}